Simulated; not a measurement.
{"material": "Fm-3m Pd(110) on I-42d AgInTe₂(110)", "family": "metals on semiconductors and insulators", "design": {"substrate": "AgInTe2", "film": "Pd", "fit": 1}, "method": "One abrupt interface between two stoichiometric slabs in vacuum, at 0 K, with the film strained to the substrate. Indices are on the axes of each space group's standard setting. Each crystal was relaxed beforehand in r²SCAN+rVV10 in VASP. The learned potential PET-MAD ranked its faces and endings, and with D3 chose the arrangement, and but for magnetic metals and some other magnets set the film's thinning and inner displacements and each slab's far face, which DFT holds as they are. r²SCAN+rVV10 in our DFT code (PAW, 480 eV, dipole correction) relaxed up to 6 Å on each side of the interface, and the same atoms of each slab alone, for up to three pairs of endings. The values are those of the pair with the highest work of separation less the cost of its two cuts, which is the potential's less what the bare slabs gain in DFT. Band edges are those of the unstrained bulk crystals in HSE06, plus any spin–orbit shift from r²SCAN in VASP, lined up by the atoms' potentials in each slab's middle, and followed to the interface along any field there.", "check_against_measurements": {"summary": "The barriers were compared with published measurements on 249 pairs, whatever face was measured and with a pair's two barriers related by its measured gap, and were 0.45 eV off for electrons and 0.53 for holes (root mean square), with the largest misses on wide gaps. Their differences between two substrates under one metal beat predicting none, though for electrons only narrowly without the gaps of over 5 eV, but those between two metals on one substrate didn't: they were 0.44 eV off against 0.38, though 70% of those measured at 0.2 eV or more had the right sign. The works were compared with those of 62 pairs, mostly from liquid drops on ceramics or glass and then raised by 28% (the median by which the solid metals' calculated surface energies exceed their liquids' measured surface tensions), and were 0.76 J/m² too high on average, most of all on nitrides, SiC and diamond, and their differences were worse than predicting none (1.04 against 0.54 J/m²). The dipole is unchecked. Where two metals' barriers were calculated to differ by 0.65 eV or more, the measured difference was typically a third of that, so a ranking of metals is the calculation's, and may not hold in real contacts. The 25 electron barriers that were calculated at 0.6 eV or less, with 1.5 eV or more for holes, were 0.5 eV too low on average. About a fifth of the library was added after this comparison: most of its magnets, ordered alloys and semimetals, every crystal of over 24 atoms, and those with Pr, Nd or a noble gas. Eleven electron barriers with those metals, seven of them Cr's, were then 0.77 eV off, or 0.43 without Cr on BN, which was 2.2 eV too low. Three more were stopped unfinished.", "properties": {"electron barrier": {"bar": "missed, with an error in a change of substrate of 0.63 eV, against a bar of 0.40 and 1.31 for predicting no change", "least_change_taken_as_resolved": "0.65 eV"}, "hole barrier": {"bar": "missed, with an error in a change of substrate of 0.80 eV, against a bar of 0.40 and 1.71 for predicting no change", "least_change_taken_as_resolved": "0.8 eV"}}, "failed": {"a barrier's change between two metals on one substrate": "an error of 0.44 eV, against a bar of 0.40 and 0.38 for predicting no change", "work of separation": "an error in a change of 1.04 J/m², against a bar of 0.45 and 0.54 for predicting no change"}}, "known_limit": "Against measurements of liquid metals on crystals with a gap, this method's works of separation did worse than predicting no change. They are those of ideal, clean faces, and can be many times the measured ones, above all on diamond, SiC and nitrides. Our DFT code often warns that a k-mesh, which is shifted off Γ, lacks the crystal's symmetry. For 107 bulk crystals with that warning, the HSE06 gaps were within 0.1 eV of VASP's. Its effect on the slabs is untested.", "warnings": ["Nothing tests how far the two crystals would react in time, or whether this interface could be grown. Other faces, endings or oxygen contents can give very different values."], "caution": "Some of these results are doubtful; see the notes after them.", "substrate": {"formula": "AgInTe2", "space_group": "I-42d", "lattice_lengths_A": [6.496, 6.496, 12.691], "face": "(110)", "cells_in_the_ending": 1, "outer_planes_before_relaxing": "AgInTe₂, AgInTe₂ at 2.3 Å", "on_the_relaxed_bare_face": "each element's outermost atom lies at a depth of 0.0 Å for Te, 1.1 Å for In and 1.2 Å for Ag", "hse06_gap_eV": 0.8, "r2scan_rvv10_gap_without_spin_orbit_coupling_eV": 0.55, "spin_orbit_coupling_included": true, "bare_ionisation_energy_eV": 5.23, "bare_electron_affinity_eV": 4.44}, "film": {"formula": "Pd", "space_group": "Fm-3m", "lattice_lengths_A": [3.897, 3.897, 3.897], "face": "(110)", "cells_in_the_ending": 1, "outer_planes_before_relaxing": "Pd, Pd at 1.4 Å, Pd at 2.8 Å", "note": "The lattice lengths are the unstrained crystal's, and the bare levels the strained film's.", "bare_work_function_eV": 4.9}, "fit": "11 cells of Pd(110) on 2 of AgInTe₂(110), with [3-3-2] along [1-10], in 116.6 Å² and 179 atoms; the film is strained by +0.5% and −1.8% in the plane and +1.2% along its normal", "values": {"electron_barrier_eV": 0.23, "hole_barrier_eV": 0.57, "work_of_separation_J_per_m2": 2.46, "shortest_distance_across_A": 2.52, "interface_dipole_eV": 0.23}, "standard_errors": {"electron_barrier_eV": 0.2, "hole_barrier_eV": 0.2, "interface_dipole_eV": 0.2}, "definitions": {"electron_barrier_eV": "The substrate's conduction edge less the Fermi level.", "hole_barrier_eV": "The Fermi level less the substrate's valence edge.", "work_of_separation_J_per_m2": "The energy to part the interface into two relaxed slabs, with the film still strained.", "shortest_distance_across_A": "The shortest distance between an atom of the substrate and one of the film.", "interface_dipole_eV": "How far joining raises the film's levels against the substrate's, from where a common vacuum level puts them.", "standard_errors": "Rough allowances for tied endings, a field in a slab, charge in r²SCAN's bands or a semimetal's gap on the k-mesh. They aren't statistical, and leave out the method's own error."}, "search": ["the learned potential PET-MAD, with D3's dispersion, relaxed 32 placings, and has a work of separation of 2.42 J/m² for this one", "AgInTe₂ ends, before relaxing and in one cell of its face, in AgInTe₂, AgInTe₂ at 2.3 Å"], "other_endings": [], "bonding": "shortest distance across 2.52 Å (Pd–Te, the film's atom first); contacts within 1.17 times their covalent radii and 0.7 Å of both atoms' shortest: Pd–Te 17.2 per nm² at 2.52–3.14 Å, Pd–In 8.6 per nm² at 2.61–2.96 Å, Pd–Ag 8.6 per nm² at 2.74–3.00 Å", "structure": {"cell_A": [[5.388, 7.442, 0.0], [-10.28, 7.442, 0.0], [0.0, 0.0, 48.0]], "symbols": "Te Ag In Te Te Ag In Te Te Ag In Te Te Ag In Te Te Ag In Te Te Ag In Te Te Ag In Te Te Ag In Te Te Ag In Te Te Ag In Te Te Ag In Te Te Ag In Te Te Ag In Te Te Ag In Te Te Ag In Te Te Ag In Te Te Ag In Te Te Ag In Te Te Ag In Te Te Ag In Te Pd Pd Pd Pd Pd Pd Pd Pd Pd Pd Pd Pd Pd Pd Pd Pd Pd Pd Pd Pd Pd Pd Pd Pd Pd Pd Pd Pd Pd Pd Pd Pd Pd Pd Pd Pd Pd Pd Pd Pd Pd Pd Pd Pd Pd Pd Pd Pd Pd Pd Pd Pd Pd Pd Pd Pd Pd Pd Pd Pd Pd Pd Pd Pd Pd Pd Pd Pd Pd Pd Pd Pd Pd Pd Pd Pd Pd Pd Pd Pd Pd Pd Pd Pd Pd Pd Pd Pd Pd Pd Pd Pd Pd Pd Pd Pd Pd Pd Pd", "substrate_atoms": 80, "positions_from_the_learned_potential_A": [[-6.42, 10.29, 7.61], [0.92, 7.6, 8.36], [-1.62, 4.16, 8.31], [-1.25, 6.55, 7.11], [2.86, 6.51, 9.94], [-4.61, 14.59, 9.63], [2.59, 3.72, 9.93], [0.02, 2.61, 9.94], [-1.17, 6.5, 12.16], [-1.22, 3.72, 12.18], [-6.36, 7.44, 12.18], [-6.29, 10.25, 12.2], [0.07, 2.81, 14.46], [2.69, 3.72, 14.48], [-10.28, 7.44, 14.48], [2.74, 6.5, 14.5], [-6.31, 10.22, 16.76], [-6.36, 7.44, 16.78], [-1.22, 3.72, 16.78], [-1.15, 6.53, 16.8], [2.77, 6.53, 19.06], [5.39, 7.44, 19.07], [2.69, 3.72, 19.07], [0.05, 2.77, 19.09], [-1.17, 6.5, 21.35], [-1.22, 3.72, 21.37], [-6.36, 7.44, 21.37], [-6.29, 10.25, 21.39], [0.07, 2.81, 23.65], [2.69, 3.72, 23.67], [5.39, 7.44, 23.67], [2.74, 6.5, 23.69], [-6.18, 10.31, 25.84], [-6.53, 7.57, 25.78], [-1.21, 3.51, 26.04], [-1.31, 6.45, 26.02], [1.06, 6.98, 28.67], [-5.5, 13.83, 28.28], [-6.1, 11.1, 28.53], [-0.14, 1.98, 28.36], [1.42, 10.29, 7.61], [-6.92, 7.6, 8.36], [-4.07, 11.6, 8.31], [-3.69, 13.99, 7.11], [-4.97, 6.51, 9.94], [-2.17, 7.15, 9.63], [0.14, 11.16, 9.93], [-2.43, 10.05, 9.94], [-3.62, 13.94, 12.16], [-3.67, 11.16, 12.18], [1.47, 7.44, 12.18], [-3.84, 2.81, 12.2], [-2.37, 10.25, 14.46], [0.25, 11.16, 14.48], [-2.45, 7.44, 14.48], [-5.09, 6.5, 14.5], [1.52, 10.22, 16.76], [1.47, 7.44, 16.78], [-3.67, 11.16, 16.78], [-8.98, 6.53, 16.8], [-5.07, 6.53, 19.06], [-2.45, 7.44, 19.07], [0.25, 11.16, 19.07], [-2.4, 10.22, 19.09], [-3.62, 13.94, 21.35], [-3.67, 11.16, 21.37], [1.47, 7.44, 21.37], [-3.84, 2.81, 21.39], [-2.37, 10.25, 23.65], [0.25, 11.16, 23.67], [-2.45, 7.44, 23.67], [-5.09, 6.5, 23.69], [-3.96, 2.93, 26.11], [1.29, 7.6, 25.82], [-3.53, 11.14, 25.96], [-3.73, 13.94, 26.06], [-6.6, 7.88, 28.66], [-2.82, 7.39, 28.24], [-3.48, 4.58, 28.53], [-2.27, 10.36, 28.48], [2.6, 5.2, 40.89], [0.44, 4.19, 39.6], [2.6, 5.21, 38.18], [0.44, 4.19, 36.79], [2.59, 5.2, 35.43], [0.44, 4.19, 34.04], [2.61, 5.21, 32.66], [0.49, 4.19, 31.26], [2.58, 5.26, 29.83], [-1.18, 5.88, 40.89], [-3.34, 4.87, 39.6], [-1.19, 5.88, 38.18], [-3.35, 4.87, 36.79], [-1.19, 5.88, 35.43], [-3.34, 4.86, 34.05], [-1.18, 5.87, 32.65], [-3.33, 4.85, 31.28], [-1.11, 5.83, 29.78], [-4.43, 9.26, 40.89], [-6.59, 8.25, 39.6], [-4.43, 9.27, 38.18], [-6.59, 8.25, 36.79], [-4.44, 9.26, 35.43], [-6.6, 8.25, 34.04], [-4.44, 9.25, 32.65], [-6.56, 8.25, 31.29], [-4.44, 9.22, 29.69], [-8.22, 9.94, 40.89], [-0.1, 1.48, 39.6], [-8.22, 9.94, 38.18], [-0.1, 1.48, 36.79], [-8.22, 9.94, 35.43], [-0.09, 1.48, 34.04], [-8.21, 9.94, 32.66], [-0.08, 1.48, 31.28], [-8.22, 9.94, 29.74], [-1.72, 3.17, 40.89], [1.51, 9.6, 39.6], [-1.72, 3.18, 38.18], [1.51, 9.6, 36.79], [-1.72, 3.17, 35.43], [1.5, 9.6, 34.03], [-1.71, 3.17, 32.68], [1.49, 9.63, 31.25], [-1.7, 3.23, 29.91], [-4.97, 6.56, 40.89], [-7.13, 5.54, 39.6], [-4.97, 6.56, 38.18], [-7.13, 5.54, 36.79], [-4.97, 6.56, 35.43], [-7.13, 5.54, 34.04], [-4.96, 6.54, 32.67], [-7.15, 5.55, 31.28], [-4.9, 6.44, 29.85], [-8.75, 7.23, 40.89], [-5.52, 13.66, 39.6], [-8.75, 7.24, 38.18], [-5.52, 13.66, 36.79], [-8.75, 7.23, 35.43], [-5.53, 13.66, 34.03], [-8.76, 7.23, 32.67], [-5.51, 13.65, 31.22], [-8.77, 7.21, 29.87], [3.13, 7.91, 40.89], [0.97, 6.9, 39.6], [3.13, 7.91, 38.18], [0.97, 6.9, 36.79], [3.13, 7.91, 35.43], [0.97, 6.9, 34.04], [3.14, 7.92, 32.65], [0.97, 6.94, 31.32], [3.16, 8.02, 29.78], [-0.12, 11.29, 40.89], [-2.28, 10.28, 39.6], [-0.12, 11.3, 38.18], [-2.28, 10.28, 36.79], [-0.12, 11.29, 35.43], [-2.29, 10.28, 34.04], [-0.14, 11.3, 32.66], [-2.33, 10.25, 31.28], [-0.23, 11.28, 29.87], [-3.9, 11.97, 40.89], [-6.06, 10.96, 39.6], [-3.9, 11.97, 38.18], [-6.06, 10.95, 36.79], [-3.9, 11.97, 35.43], [-6.05, 10.95, 34.03], [-3.92, 11.97, 32.65], [-6.08, 10.95, 31.25], [-3.88, 11.99, 29.77], [-0.65, 8.59, 40.89], [-2.81, 7.57, 39.6], [-0.65, 8.59, 38.18], [-2.81, 7.57, 36.79], [-0.65, 8.59, 35.43], [-2.81, 7.57, 34.03], [-0.67, 8.6, 32.66], [-2.8, 7.54, 31.24], [-0.66, 8.59, 29.79]], "relaxed_positions_A": [[-6.42, 10.29, 7.61], [0.92, 7.6, 8.36], [-1.62, 4.16, 8.31], [-1.25, 6.55, 7.11], [2.86, 6.51, 9.94], [-4.61, 14.59, 9.63], [2.59, 3.72, 9.93], [0.02, 2.61, 9.94], [-1.17, 6.5, 12.16], [-1.22, 3.72, 12.18], [-6.36, 7.44, 12.18], [-6.29, 10.25, 12.2], [0.07, 2.81, 14.46], [2.69, 3.72, 14.48], [-10.28, 7.44, 14.48], [2.74, 6.5, 14.5], [-6.31, 10.22, 16.76], [-6.36, 7.44, 16.78], [-1.22, 3.72, 16.78], [-1.15, 6.53, 16.8], [2.77, 6.53, 19.06], [5.39, 7.44, 19.07], [2.69, 3.72, 19.07], [0.05, 2.77, 19.09], [-1.17, 6.5, 21.35], [-1.22, 3.72, 21.37], [-6.36, 7.44, 21.37], [-6.29, 10.25, 21.39], [0.07, 2.81, 23.65], [2.69, 3.72, 23.67], [5.39, 7.44, 23.67], [2.74, 6.5, 23.69], [-6.17, 10.34, 25.82], [-6.57, 7.61, 25.73], [-1.2, 3.51, 26.08], [-1.32, 6.46, 26.01], [1.06, 6.96, 28.69], [-5.5, 13.82, 28.3], [-6.13, 11.08, 28.54], [-0.15, 1.95, 28.38], [1.42, 10.29, 7.61], [-6.92, 7.6, 8.36], [-4.07, 11.6, 8.31], [-3.69, 13.99, 7.11], [-4.97, 6.51, 9.94], [-2.17, 7.15, 9.63], [0.14, 11.16, 9.93], [-2.43, 10.05, 9.94], [-3.62, 13.94, 12.16], [-3.67, 11.16, 12.18], [1.47, 7.44, 12.18], [-3.84, 2.81, 12.2], [-2.37, 10.25, 14.46], [0.25, 11.16, 14.48], [-2.45, 7.44, 14.48], [-5.09, 6.5, 14.5], [1.52, 10.22, 16.76], [1.47, 7.44, 16.78], [-3.67, 11.16, 16.78], [-8.98, 6.53, 16.8], [-5.07, 6.53, 19.06], [-2.45, 7.44, 19.07], [0.25, 11.16, 19.07], [-2.4, 10.22, 19.09], [-3.62, 13.94, 21.35], [-3.67, 11.16, 21.37], [1.47, 7.44, 21.37], [-3.84, 2.81, 21.39], [-2.37, 10.25, 23.65], [0.25, 11.16, 23.67], [-2.45, 7.44, 23.67], [-5.09, 6.5, 23.69], [-3.96, 2.96, 26.08], [1.25, 7.64, 25.77], [-3.51, 11.14, 25.99], [-3.73, 13.96, 26.06], [-6.59, 7.88, 28.7], [-2.83, 7.39, 28.25], [-3.49, 4.55, 28.53], [-2.27, 10.35, 28.52], [2.6, 5.2, 40.93], [0.44, 4.19, 39.64], [2.6, 5.21, 38.22], [0.44, 4.19, 36.83], [2.6, 5.2, 35.47], [0.45, 4.19, 34.06], [2.61, 5.21, 32.68], [0.49, 4.18, 31.26], [2.59, 5.25, 29.86], [-1.18, 5.88, 40.93], [-3.34, 4.86, 39.64], [-1.18, 5.88, 38.22], [-3.34, 4.86, 36.83], [-1.18, 5.88, 35.47], [-3.34, 4.86, 34.06], [-1.17, 5.87, 32.67], [-3.32, 4.85, 31.29], [-1.14, 5.84, 29.79], [-4.43, 9.26, 40.93], [-6.59, 8.25, 39.64], [-4.43, 9.26, 38.22], [-6.59, 8.25, 36.83], [-4.43, 9.26, 35.47], [-6.59, 8.25, 34.06], [-4.43, 9.24, 32.68], [-6.56, 8.24, 31.32], [-4.44, 9.21, 29.71], [-8.21, 9.94, 40.93], [-0.09, 1.48, 39.64], [-8.21, 9.94, 38.22], [-0.09, 1.48, 36.83], [-8.21, 9.94, 35.47], [-0.09, 1.48, 34.07], [-8.21, 9.94, 32.68], [-0.09, 1.48, 31.31], [-8.24, 9.93, 29.77], [-1.71, 3.17, 40.93], [1.51, 9.6, 39.64], [-1.72, 3.18, 38.22], [1.51, 9.6, 36.83], [-1.72, 3.17, 35.47], [1.5, 9.6, 34.05], [-1.7, 3.16, 32.7], [1.51, 9.62, 31.25], [-1.68, 3.23, 29.93], [-4.96, 6.55, 40.93], [-7.12, 5.54, 39.64], [-4.96, 6.56, 38.22], [-7.12, 5.54, 36.83], [-4.97, 6.56, 35.47], [-7.13, 5.54, 34.06], [-4.96, 6.54, 32.69], [-7.15, 5.53, 31.27], [-4.9, 6.43, 29.88], [-8.75, 7.23, 40.93], [-5.52, 13.66, 39.64], [-8.75, 7.23, 38.22], [-5.52, 13.66, 36.83], [-8.75, 7.23, 35.47], [-5.52, 13.66, 34.05], [-8.75, 7.23, 32.69], [-5.51, 13.66, 31.23], [-8.77, 7.2, 29.88], [3.14, 7.91, 40.93], [0.98, 6.89, 39.64], [3.14, 7.91, 38.22], [0.98, 6.89, 36.83], [3.13, 7.91, 35.47], [0.98, 6.9, 34.06], [3.14, 7.92, 32.67], [0.98, 6.92, 31.34], [3.17, 8.01, 29.8], [-0.11, 11.29, 40.93], [-2.27, 10.28, 39.64], [-0.11, 11.29, 38.22], [-2.27, 10.28, 36.83], [-0.11, 11.29, 35.47], [-2.29, 10.28, 34.06], [-0.13, 11.29, 32.68], [-2.33, 10.24, 31.31], [-0.21, 11.26, 29.9], [-3.89, 11.97, 40.93], [-6.05, 10.95, 39.64], [-3.9, 11.97, 38.22], [-6.05, 10.95, 36.83], [-3.9, 11.97, 35.47], [-6.06, 10.95, 34.06], [-3.92, 11.97, 32.67], [-6.07, 10.94, 31.27], [-3.89, 11.98, 29.79], [-0.65, 8.58, 40.93], [-2.8, 7.57, 39.64], [-0.65, 8.59, 38.22], [-2.81, 7.57, 36.83], [-0.65, 8.58, 35.47], [-2.8, 7.56, 34.06], [-0.67, 8.6, 32.68], [-2.8, 7.54, 31.25], [-0.66, 8.58, 29.82]], "largest_force_eV_per_A": 0.03}, "notes_on_the_results": {"warnings": ["The Fermi level has reached r²SCAN's own conduction band, whose carriers hold it back, so the barriers are less sure. The edges are read just behind the relaxed atoms.", "The joined cell has rearranged, moving an atom of Te in AgInTe₂ by 2.1 Å, and another search could end elsewhere.", "The crystals have begun to react or mix, and the values include that. These atoms have lost at least half of their shortest bonds to their own crystal, and are bonded to the other: 1 Te of AgInTe₂ (from Ag to Pd) and 1 In of AgInTe₂ (from Te to Pd)."]}, "run_times": ["structure search with the learned potential PET-MAD and D3 (179 atoms): 508 s on 16 vCPUs (AMD EPYC).", "r²SCAN+rVV10 potentials and edges of a bulk crystal in our DFT code (8 atoms): 6 s on 16 vCPUs (AMD EPYC).", "HSE06 band edges of a bulk crystal in our DFT code (8 atoms): 16 s on 16 vCPUs (AMD EPYC).", "r²SCAN+rVV10 relaxation of a slab in our DFT code, 3 runs (80 to 179 atoms): 71 to 667 s each on 16 vCPUs (AMD EPYC).", "r²SCAN+rVV10 single point of a slab in our DFT code (179 atoms): 624 s on 60 vCPUs (Intel Xeon).", "r²SCAN+rVV10 single point of a slab in our DFT code, 2 runs (80 to 99 atoms): 126 to 196 s each on 16 vCPUs (AMD EPYC, Intel Xeon)."]}